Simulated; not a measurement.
{"series": "The size of Hg on a site of Ga in crystals with a gap, at the charge 0", "what_changes": "the host", "about": "These values are gathered from the members' own records, and the series may have further members that aren't given here. A pair of members is compared in the methods that have both. The methods disagree on it if two put it in opposite orders, each by more than any stated margin, and it's otherwise too close to tell if one is within that margin. Signs are counted likewise. A percentage is null where the mean size is within the margin. Agreement between methods doesn't show that they're right.", "quantities": [{"quantity": "the relaxation volume, in Å³", "methods_and_checks": ["Plane-wave PAW DFT, from supercells' stresses, with each method on its own lattice. Against measurements, and as a share of their mean size, HSE06 missed the volumes of 12 dopants in Si, Ge, GaAs and diamond by 20% on average, the pressure shifts of 16 levels in Si, Ge, GaAs and InP by 19%, and the traceless dipoles of 6 defects in Si and diamond by 26%, with every clear sign right. Most of those levels' shifts are largely the band's own. No other host was checked, and so no oxide or nitride."], "members": [{"member": "crystalline InGaZnO4 with Ga and Zn ordered", "HSE06": 11.4, "DD-r²SCAN": 11.1, "r²SCAN": 11.6}, {"member": "wurtzite GaN", "HSE06": 9.9, "DD-r²SCAN": 10.0, "r²SCAN": 9.7}, {"member": "zinc-blende GaP", "HSE06": 8.5, "DD-r²SCAN": 8.4, "r²SCAN": 8.5}, {"member": "β-Ga2O3", "HSE06": 11.2, "DD-r²SCAN": 10.9, "r²SCAN": 11.4}], "agreement": {"margin": 0.7, "all methods": {"on_each_member's_sign": {"agree": 4, "disagree": 0}, "on_each_pair's_order": {"agree": 5, "disagree": 0, "too_close_to_tell": 1}}, "DD-r²SCAN against HSE06": {"on_each_member's_sign": {"agree": 4, "disagree": 0}, "on_each_pair's_order": {"agree": 5, "disagree": 0, "too_close_to_tell": 1}, "mean_difference": -0.15, "mean_absolute_difference_as_percent_of_the_mean_size": 2.0, "mean_absolute_difference_in_changes_between_members_as_percent_of_their_mean_size": 14.0}, "r²SCAN against HSE06": {"on_each_member's_sign": {"agree": 4, "disagree": 0}, "on_each_pair's_order": {"agree": 5, "disagree": 0, "too_close_to_tell": 1}, "mean_difference": 0.05, "mean_absolute_difference_as_percent_of_the_mean_size": 1.5, "mean_absolute_difference_in_changes_between_members_as_percent_of_their_mean_size": 14.0}}}]}